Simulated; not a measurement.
{"material": "amorphous Si₁₁Sb₈Se₈₁", "family": "chalcogenide glasses", "design": {"Ge": 0, "As": 0, "Sb": 8, "Si": 11, "Ga": 0, "chalcogens": {"Se": 100}}, "nominal_atomic_percent": {"Si": 11, "Sb": 8, "Se": 81.0}, "method": "One small cell of this glass. Two learned potentials were used, both NEPs fitted to r²SCAN-D3. The second is the first, fitted further with 1,739 structures of Sb with S, Se or Te. The second quenched this cell from the melt, at the density of its own larger glasses. The first's quench, which is also among the runs, only gave the glass's own record its density. r²SCAN-D3 in the DFT code relaxed the atoms without spin, with the volume held, and HSE06 was run on the result. A gap lies between a cell's highest filled and lowest empty levels at Γ. The gap without tail states leaves about four orbitals per hundred atoms out of each band. The formation energy is from the elements' crystals, with no correction. The quench is many orders of magnitude faster than any real melt's, and the glass has no hydrogen or pores, so a deposited film may be denser or lighter. This composition may crystallise or unmix when it is really melted. The potentials' structures are approximate, which can leave the gaps a little too narrow, and the second's haven't been compared with measurements. No glass with Sb and without Ge was compared with measurements.", "check_against_measurements": "None of these values has been checked against measurements.", "atoms_in_the_cell": {"Sb": 6, "Se": 65, "Si": 9}, "shows_crystalline_order": false, "formation_energy_ev_per_atom": -0.118, "r2scan_gap_ev": null, "r2scan_gap_without_tail_states_ev": 1.665, "hse06_gap_ev": null, "hse06_gap_without_tail_states_ev": 2.23, "relaxation": {"converged": true, "largest_force_left_ev_per_angstrom": 0.047}, "structure_from_the_learned_potential": {"cubic_cell_side_angstrom": 13.605, "positions_angstrom": {"Sb": [[11.322, 8.575, 4.529], [2.789, 7.747, 0.228], [0.194, 5.038, 7.244], [4.886, 9.251, 10.679], [8.364, 11.444, 7.764], [7.625, 7.543, 13.6]], "Se": [[13.007, 8.359, 6.534], [0.026, 3.489, 0.83], [11.011, 9.45, 0.431], [6.373, 0.51, 13.225], [13.096, 13.097, 9.006], [4.226, 3.711, 1.036], [13.386, 11.723, 13.391], [11.529, 1.925, 11.054], [1.623, 2.872, 7.387], [9.195, 2.319, 11.156], [10.024, 1.313, 7.538], [13.389, 1.224, 1.325], [6.608, 0.297, 1.937], [1.816, 10.504, 4.84], [7.423, 8.2, 9.065], [9.905, 13.008, 0.142], [2.843, 10.126, 12.414], [8.205, 6.704, 5.599], [6.165, 11.533, 10.563], [9.739, 12.257, 11.541], [10.742, 11.473, 6.625], [0.826, 7.703, 9.594], [7.962, 9.777, 4.218], [11.486, 4.558, 8.404], [4.666, 10.821, 2.607], [0.369, 7.054, 13.218], [0.68, 10.59, 11.567], [2.409, 1.997, 3.798], [7.884, 0.413, 7.821], [11.322, 1.036, 4.048], [4.588, 13.191, 2.79], [7.178, 4.556, 12.986], [2.762, 7.49, 8.271], [3.814, 2.149, 11.407], [3.585, 6.281, 11.805], [2.214, 5.75, 2.987], [7.322, 10.429, 0.251], [6.725, 11.032, 5.755], [7.145, 3.757, 3.229], [8.084, 4.741, 6.918], [10.852, 5.476, 11.975], [5.286, 4.243, 4.625], [2.604, 6.861, 5.064], [10.045, 2.937, 1.175], [1.451, 12.905, 7.747], [0.752, 4.126, 10.816], [13.005, 4.238, 4.902], [4.241, 1.218, 9.292], [13.183, 0.493, 5.349], [9.822, 7.635, 1.377], [3.15, 12.733, 9.394], [13.295, 7.947, 2.959], [11.969, 11.074, 8.606], [9.839, 2.249, 5.407], [2.362, 10.498, 2.538], [4.078, 0.343, 12.867], [11.74, 4.421, 1.767], [10.395, 6.17, 4.864], [6.773, 6.112, 9.966], [6.036, 7.044, 2.003], [9.383, 11.438, 3.262], [8.992, 8.899, 10.72], [0.623, 0.274, 12.962], [3.651, 9.658, 8.448], [6.051, 4.994, 8.036]], "Si": [[8.004, 10.761, 11.654], [1.363, 6.296, 11.314], [12.069, 4.108, 10.557], [3.53, 3.902, 3.202], [6.18, 4.829, 1.47], [0.902, 8.401, 4.823], [9.427, 10.962, 1.037], [0.749, 2.489, 5.336], [9.414, 3.875, 12.803]]}}, "structure_relaxed_by_dft": {"cubic_cell_side_angstrom": 13.605, "positions_angstrom": {"Sb": [[10.909, 8.408, 5.146], [2.891, 7.939, 0.264], [0.219, 5.082, 7.635], [5.151, 8.87, 10.775], [8.467, 10.994, 7.416], [7.614, 7.471, 13.185]], "Se": [[13.127, 8.284, 6.587], [0.027, 3.592, 0.675], [10.819, 9.273, 0.164], [6.533, 0.169, 13.155], [13.504, 13.408, 8.85], [4.215, 3.53, 1.046], [12.933, 12.42, 12.931], [11.623, 1.987, 11.3], [1.485, 2.79, 7.597], [9.274, 2.377, 11.216], [9.902, 1.005, 7.849], [1.119, 1.476, 0.941], [6.563, 0.086, 2.028], [0.936, 10.678, 4.41], [8.28, 8.18, 8.773], [9.637, 12.929, 0.367], [3.491, 10.018, 12.384], [7.814, 6.35, 6.017], [6.229, 11.248, 10.275], [9.753, 12.308, 11.684], [10.678, 11.31, 6.394], [0.868, 7.967, 9.776], [7.656, 9.657, 4.042], [11.404, 4.73, 8.62], [4.165, 10.827, 2.629], [0.33, 7.416, 13.262], [13.593, 10.818, 11.4], [2.399, 2.215, 3.923], [7.922, 13.465, 8.249], [11.125, 0.982, 4.249], [4.474, 13.246, 2.721], [7.217, 4.539, 12.935], [2.63, 7.334, 8.329], [3.82, 2.023, 11.404], [3.52, 6.239, 11.933], [1.861, 5.775, 2.654], [7.222, 10.262, 0.071], [6.67, 11.199, 5.454], [6.991, 3.976, 3.321], [7.309, 4.271, 7.059], [10.948, 5.482, 12.303], [5.107, 5.066, 4.295], [2.565, 7.435, 4.221], [9.932, 2.883, 1.343], [1.76, 12.829, 7.526], [0.748, 4.32, 10.92], [13.175, 4.56, 5.164], [4.576, 1.277, 9.28], [13.184, 0.621, 5.284], [9.619, 7.574, 1.291], [3.602, 12.78, 8.977], [12.523, 7.715, 3.115], [12.441, 11.415, 9.392], [9.893, 2.203, 5.842], [1.877, 10.853, 2.237], [4.273, 0.106, 12.677], [11.873, 4.014, 2.11], [10.005, 5.86, 5.297], [8.273, 6.016, 9.955], [5.884, 7.058, 1.514], [9.508, 10.964, 3.26], [9.438, 9.217, 10.567], [0.868, 0.584, 12.399], [4.05, 9.184, 8.438], [6.371, 5.061, 9.049]], "Si": [[8.042, 10.797, 11.513], [1.3, 6.497, 11.46], [12.048, 4.186, 10.707], [3.379, 4.11, 3.099], [6.115, 4.771, 1.387], [0.506, 8.42, 4.54], [9.318, 10.775, 1.017], [0.709, 2.641, 5.466], [9.468, 3.841, 12.934]]}}, "notes_on_the_results": {"why_null": "Values of r2scan_gap_ev and hse06_gap_ev that aren't known to be sound are left out."}, "run_times": ["the first learned potential's quench at 0.5 K/ps in LAMMPS, 4 melts to a run, 4 runs (400 atoms): 4,888 to 5,799 s each on 4 vCPUs (AMD EPYC).", "the second learned potential's quench at 0.5 K/ps in LAMMPS, 16 melts to a run: 6,863 s on 16 vCPUs (AMD EPYC).", "the second learned potential's quench of small cells in LAMMPS, 6 cells to a run: 97 s on 8 vCPUs (Intel Xeon).", "r²SCAN-D3 relaxation of the atoms in the DFT code, 6 cells to a run: 605 s on 16 vCPUs (Intel Xeon).", "HSE06 single point, 6 cells to a run: 871 s on 16 vCPUs (Intel Xeon).", "r²SCAN-D3 single point, 6 cells to a run: 219 s on 16 vCPUs (Intel Xeon)."]}